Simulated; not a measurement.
{"series": "Local modes of C_O–Sn_Hf in monoclinic HfO₂, by charge", "what_changes": "the charge", "about": "These values are gathered from the members' own records, and the series may have further members that aren't given here. A pair of members is compared in the methods that have both. The methods disagree on it if two put it in opposite orders, each by more than any stated margin, and it's otherwise too close to tell if one is within that margin. Signs are counted likewise. A percentage is null where the mean size is within the margin. Agreement between methods doesn't show that they're right.", "quantities": [{"quantity": "the harmonic wavenumber of the highest local vibrational mode of the defect's light atoms and their neighbours, in cm⁻¹", "methods_and_checks": ["Plane-wave PAW DFT in VASP, by finite displacements, in cells of 64 to 224 sites. Each method relaxes the defect itself, on one fixed lattice. A mode counts as local only outside the host's phonon bands, so a defect with none may still vibrate faster than one whose mode lies in a gap between them. Another method's value is for the mode that is highest in r²SCAN, though it may not be that method's own highest. It's r²SCAN's value times their ratio, which may be from a smaller cell or fewer k-points. A small v is a vacancy. For modes of heavier atoms, r²SCAN passed a check against 45 measured lines in semiconductors, with none in an oxide. It found no mode for one. Its harmonic values of the rest were 2.0% off on average and 9% at worst, and its changes between defects in one host were 8% off, with the right sign in 269 of the 270 that were over 3%. HSE06 was about 2% off, and PBEsol and RPBE 3 to 4% too low."], "members": [{"member": "+2", "note": "In r²SCAN it lies 36% above the host's phonon bands. The light atom with the largest share is C (76%), which is nearest to O at 1.39 Å and O at 1.44 Å.", "r²SCAN": 1118.0, "HSE06": 1148.0, "PBEsol": 1080.0, "RPBE": 1089.0}, {"member": "+4", "note": "In r²SCAN it lies 85% above the host's phonon bands. The light atom with the largest share is C (72%), which is nearest to O at 1.27 Å and O at 1.30 Å.", "r²SCAN": 1515.0, "HSE06": 1567.0, "PBEsol": 1496.0, "RPBE": 1480.0}], "agreement": {"margin": 10.0, "all methods": {"on_each_member's_sign": {"agree": 2, "disagree": 0}, "on_each_pair's_order": {"agree": 1, "disagree": 0}}, "HSE06 against r²SCAN": {"on_each_member's_sign": {"agree": 2, "disagree": 0}, "on_each_pair's_order": {"agree": 1, "disagree": 0}, "mean_difference": 41.0, "mean_absolute_difference_as_percent_of_the_mean_size": 3.1, "mean_absolute_difference_in_changes_between_members_as_percent_of_their_mean_size": 5.5}, "PBEsol against r²SCAN": {"on_each_member's_sign": {"agree": 2, "disagree": 0}, "on_each_pair's_order": {"agree": 1, "disagree": 0}, "mean_difference": -28.5, "mean_absolute_difference_as_percent_of_the_mean_size": 2.2, "mean_absolute_difference_in_changes_between_members_as_percent_of_their_mean_size": 4.8}, "RPBE against r²SCAN": {"on_each_member's_sign": {"agree": 2, "disagree": 0}, "on_each_pair's_order": {"agree": 1, "disagree": 0}, "mean_difference": -32.0, "mean_absolute_difference_as_percent_of_the_mean_size": 2.4, "mean_absolute_difference_in_changes_between_members_as_percent_of_their_mean_size": 1.5}}}]}